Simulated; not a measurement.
{"formula": "Ba4NpSe6", "space_group": "R-3c", "property": "orbital make-up of the electronic states", "method": {"name": "r²SCAN+rVV10, with Löwdin's projections of the states", "program": "our DFT code", "known_error": "In our tests on 61 crystals, our DFT code and VASP agreed within 0.05 eV on a centre and 1 point on a share nine times in ten, but another choice of orbitals often changes a share by 10 to 60% of itself, and typically moves a centre by 0.1 eV, or by 0.3 for an early metal's d and 0.7 for a metal's p."}, "notes": ["Our DFT code projects the states on free atoms' orbitals, made orthogonal by Löwdin's method, and our own script averages over energy, so counts and shares are approximate.", "A shell's centre is the mean energy of the middle 80% of its filled states, over all its element's atoms, and its marks are the means around their 10% and 90% points. Its count includes its share of the bonds, so a formally empty shell has one too.", "Energies are from the valence-band top, and states are counted down to −12 eV, or −17 for Ba 5p, Np 6d and Se 4p. A shell may have gaps between its marks, so its centre is a mean and needn't be a level. Weight in a distant band can pull a mark far out, and the centre too.", "In reality the 5f states of Np are much changed by spin–orbit coupling and by correlation, which are left out, so their figures are only a rough guide.", "The shares of the highest filled and the lowest empty state are means over any states that are degenerate with them. Those within 0.3 eV can differ, since a flatter band nearby can outweigh that state.", "The rest of the states lies in shells that aren't named, such as most elements' outer s, or in no orbital, as between the atoms. Most metals' empty p shells aren't projected on, so their neighbours' counts and shares take in part of that weight.", "The empty d shell of Ba is projected on for the shares, and not for the counts.", "The d shells of Ba and Np are wide enough to take in part of the neighbours' states, so their weight in the filled states can be too high.", "These states are calculated without spin–orbit coupling, which would split Ba 5p and Se 4p.", "The remaining notes are on the crystal's structure and ground state.", "A partly filled 5f shell has several states in r²SCAN, and a calculation can end in one that is up to 0.1 eV per atom above the lowest, with another gap and another ranking of the magnetic orders.", "The ground state's moments on neptunium are the spins alone, without the orbital moments that spin–orbit coupling brings. The real moments on neptunium, and their order, may be quite different, or they may vanish.", "r²SCAN puts the filled 5f levels of neptunium too high and the empty ones too low, so the real gap may be much wider than r²SCAN's.", "r²SCAN+rVV10 can choose the wrong magnetic order, or give one to a crystal that really has none."], "caution": "The crystal's structure or ground state is in some doubt; see the notes after the results.", "structure": {"cell": {"a": 12.631, "c": 15.693}, "sites": [["Ba", "6a", 0, 0, 0.25], ["Ba", "18e", 0.3745, 0, 0.25], ["Np", "6b", 0, 0, 0], ["Se", "36f", 0.0288, 0.1949, 0.3954]], "relaxed_in": "r²SCAN+rVV10", "starting_structure": "a guess, made by putting other elements into another crystal's structure, and relaxing or resizing it with learned potentials"}, "values": {"filled_shells": {"Ba 5p": {"electrons_per_atom": 6.0, "centre_eV": -12.62, "lower_mark_eV": -13.1, "upper_mark_eV": -11.6}, "Np 6d": {"electrons_per_atom": 2.5, "centre_eV": null, "lower_mark_eV": null, "upper_mark_eV": -1.5}, "Np 5f": {"electrons_per_atom": 4.0, "centre_eV": -0.69, "lower_mark_eV": -1.8, "upper_mark_eV": -0.2}, "Se 4p": {"electrons_per_atom": 5.1, "centre_eV": -1.65, "lower_mark_eV": -2.7, "upper_mark_eV": -0.6}}, "shares_within_0.3_eV_of_the_valence_band_top_percent": {"Np 5f": 62, "Se 4p": 32, "Ba 5d": 5, "the rest": 1}, "shares_within_0.3_eV_of_the_conduction_band_bottom_percent": {"Np 5f": 77, "Se 4p": 12, "Ba 5d": 8, "Np 6d": 1, "the rest": 3}, "shares_of_the_highest_filled_state_percent": {"Se 4p": 49, "Np 5f": 47, "Ba 5d": 3, "the rest": 1}, "shares_of_the_lowest_empty_state_percent": {"Np 5f": 81, "Ba 5d": 12, "Se 4p": 5, "the rest": 2}, "other_spins_edge_below_the_valence_band_top_eV": 0.4, "other_spins_edge_above_the_conduction_band_bottom_eV": 0.74, "top_and_bottom_have_opposite_spins": false}, "ground_state": {"method": "r²SCAN+rVV10", "program": "our DFT code", "energy_above_hull_meV_per_atom": 0, "magnetic_order": "ferromagnetic", "kind_of_order_is_decided_in_this_method": false}, "notes_on_the_results": {"notes": ["Part of Np 6d lies far down, among the s bands, which pull its lower mark down to −12.0 eV, and can pull its centre too, which comes out at −3.80 eV, so neither is given as a value.", "The highest energy at which Ba 5p holds most of the states is −12.47 eV, and the next band begins 0.25 eV above that.", "The remaining notes are on the crystal's structure and ground state.", "The magnetic order is undecided, since the lowest states are too close to rank with confidence.", "The gap depends on the order: in r²SCAN+rVV10 and on the same k-points, another state, with opposed spins and no net moment, has a gap that is 0.19 eV wider."]}, "run_times": {"this_property": ["Our DFT code, r²SCAN+rVV10 single point with density of states, 2 runs (22 atoms, 3×3×3 k-mesh, 7×7×7 k-mesh for the density of states, spin-polarised): 3.8 to 4.7 min each on 16 vCPUs.", "Of these, the runs added for the analysis of the shells (methods run: r²SCAN+rVV10) used 61 vCPU-minutes.", "Of these, the runs added for the analysis of the band edges (methods run: r²SCAN+rVV10) used 75 vCPU-minutes.", "A calculation may also rest on runs that weren't added for it."]}}